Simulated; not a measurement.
{"material": "Fddd InOF(011) on F-43m CdTe(110)", "family": "junctions of semiconductors and insulators", "design": {"substrate": "CdTe", "film": "InOF", "fit": 1}, "method": "One abrupt interface between two stoichiometric slabs in vacuum, at 0 K, with the film strained to the substrate. Indices are on the axes of each space group's standard setting. Each crystal was relaxed beforehand in r²SCAN+rVV10 in VASP. The learned potential PET-MAD ranked its faces and endings, and with D3 chose the arrangement, and but for magnetic metals and some other magnets set the film's thinning and inner displacements and each slab's far face, which DFT holds as they are. r²SCAN+rVV10 in our DFT code (PAW, 480 eV, dipole correction) relaxed up to 6 Å on each side of the interface, and the same atoms of each slab alone, for up to three pairs of endings. The values are those of the pair with the highest work of separation less the cost of its two cuts, which is the potential's less what the bare slabs gain in DFT. Band edges are those of the unstrained bulk crystals in HSE06, plus any spin–orbit shift from r²SCAN in VASP, lined up by the atoms' potentials in each slab's middle, and followed to the interface along any field there.", "check_against_measurements": {"summary": "The valence offsets were compared with published measurements on 103 pairs, whatever face was measured, and the conduction offsets on 40, many of them derived from measured gaps. They were 0.91 and 0.93 eV off (root mean square). Half of the valence offsets were within 0.38 eV, but 19 missed by over 1 eV, and the worst by 3.9 eV. Sorted afterwards, those with a face that is said to be made neutral by a partly filled plane, or with a warning of a field, did no better than predicting no change, and those with a gap of over 6 eV were about 1.2 eV off. The work and the dipole are unchecked. About a fifth of the library was added after this comparison: most of its magnets, ordered alloys and semimetals, every crystal of over 24 atoms, and those with Pr, Nd or a noble gas.", "properties": {"valence offset": {"bar": "missed, with a mean error in a change of 0.92 eV, against a bar of 0.35 and 1.76 for predicting no change", "least_change_taken_as_resolved": "0.95 eV"}, "conduction offset": {"bar": "missed, with a mean error in a change of 0.70 eV, against a bar of 0.35 and 1.42 for predicting no change", "least_change_taken_as_resolved": "0.95 eV"}}}, "known_limit": "Our DFT code often warns that a k-mesh, which is shifted off Γ, lacks the crystal's symmetry. For 107 bulk crystals with that warning, the HSE06 gaps were within 0.1 eV of VASP's. Its effect on the slabs is untested.", "warnings": ["Nothing tests how far the two crystals would react in time, or whether this interface could be grown. Other faces, endings or oxygen contents can give very different values."], "caution": "Some of these results are doubtful; see the notes after them.", "substrate": {"formula": "CdTe", "space_group": "F-43m", "lattice_lengths_A": [6.527, 6.527, 6.527], "face": "(110)", "cells_in_the_ending": 1, "outer_planes_before_relaxing": "CdTe, CdTe at 2.3 Å", "on_the_relaxed_bare_face": "each element's outermost atom lies at a depth of 0.0 Å for Te and 0.8 Å for Cd", "hse06_gap_eV": 1.29, "r2scan_rvv10_gap_without_spin_orbit_coupling_eV": 1.17, "spin_orbit_coupling_included": true, "bare_ionisation_energy_eV": 5.45, "bare_electron_affinity_eV": 4.16}, "film": {"formula": "InOF", "space_group": "Fddd", "lattice_lengths_A": [7.045, 8.39, 10.218], "face": "(011)", "cells_in_the_ending": 1, "outer_planes_before_relaxing": "F, O₂ at 0.9 Å, In₂ at 1.3 Å, F₂ at 1.6 Å (the cut goes through a plane of F₂, and leaves it partly filled, with F)", "on_the_relaxed_bare_face": "each element's outermost atom lies at a depth of 0.0 Å for F, 0.6 Å for O and 1.1 Å for In", "note": "The lattice lengths are the unstrained crystal's, and the bare levels the strained film's.", "hse06_gap_eV": 3.14, "r2scan_rvv10_gap_without_spin_orbit_coupling_eV": 2.12, "spin_orbit_coupling_included": true, "bare_ionisation_energy_eV": 8.04, "bare_electron_affinity_eV": 4.9}, "fit": "2 cells of InOF(011) on 3 of CdTe(110), with [01-1] along [001], in 90.4 Å² and 204 atoms; the film is strained by −1.3% and −1.7% in the plane and +1.4% along its normal", "values": {"valence_offset_eV": -2.48, "conduction_offset_eV": -0.62, "work_of_separation_J_per_m2": 0.55, "shortest_distance_across_A": 2.2, "interface_dipole_eV": 0.12, "alignment": "staggered (type II), with the lower conduction edge in InOF and the higher valence edge in CdTe"}, "standard_errors": {}, "definitions": {"valence_offset_eV": "The film's valence edge less the substrate's.", "conduction_offset_eV": "The film's conduction edge less the substrate's.", "work_of_separation_J_per_m2": "The energy to part the interface into two relaxed slabs, with the film still strained.", "shortest_distance_across_A": "The shortest distance between an atom of the substrate and one of the film.", "interface_dipole_eV": "How far joining raises the film's levels against the substrate's, from where a common vacuum level puts them."}, "search": ["the learned potential PET-MAD, with D3's dispersion, relaxed 32 placings, and has a work of separation of 0.60 J/m² for this one", "CdTe ends, before relaxing and in one cell of its face, in CdTe, CdTe at 2.3 Å", "InOF ends, before relaxing and in one cell of its face, in F, O₂ at 0.9 Å, In₂ at 1.3 Å, F₂ at 1.6 Å (the cut goes through a plane of F₂, and leaves it partly filled, with F)"], "other_endings": [], "bonding": "shortest distance across 2.20 Å (F–Cd, the film's atom first); contacts within 1.17 times their covalent radii and 0.7 Å of both atoms' shortest: F–Cd 2.2 per nm² at 2.20–2.30 Å, O–Cd 1.1 per nm² at 2.38 Å, In–Te 2.2 per nm² at 2.93–3.18 Å", "structure": {"cell_A": [[0.0, 6.527, 0.0], [-13.846, 0.0, 0.0], [0.0, 0.0, 56.0]], "symbols": "Cd Te Cd Te Cd Te Cd Te Cd Te Cd Te Cd Te Cd Te Cd Te Cd Te Cd Te Cd Te Cd Te Cd Te Cd Te Cd Te Cd Te Cd Te Cd Te Cd Te Cd Te Cd Te Cd Te Cd Te Cd Te Cd Te Cd Te Cd Te Cd Te Cd Te F O O In In F F In In O O F F O O In In F F In In O O F F O O In In F F In In O O F F O O In In F F In In O O F F O O In In F F In In O O F F O O In In F F In In O O F F O O In In F F In In O O F F O O In In F F In In O O F F O O In In F F In In O O F F O O In In F F In In O O F F O O In In F F In In O O F F O O In In F F In In O O F", "substrate_atoms": 60, "positions_from_the_learned_potential_A": [[-6.93, 3.73, 7.81], [-9.23, 5.04, 7.0], [-9.23, 6.46, 9.42], [-6.93, 1.58, 9.55], [-6.92, 3.26, 11.81], [-9.23, 4.9, 11.81], [-9.23, 6.53, 14.12], [-6.92, 1.63, 14.12], [-6.92, 3.26, 16.43], [-9.23, 4.9, 16.43], [-9.23, 0.0, 18.74], [-6.92, 1.63, 18.74], [-6.92, 3.26, 21.04], [-9.23, 4.9, 21.04], [-9.23, 0.0, 23.35], [-6.92, 1.63, 23.35], [-6.95, 3.28, 25.7], [-9.27, 4.84, 25.56], [-9.37, 0.21, 27.63], [-6.94, 1.58, 27.92], [-2.31, 3.73, 7.81], [-4.62, 5.04, 7.0], [-4.62, 6.46, 9.42], [-2.31, 1.58, 9.55], [-2.31, 3.26, 11.81], [-4.62, 4.9, 11.81], [-4.62, 6.53, 14.12], [-2.31, 1.63, 14.12], [-2.31, 3.26, 16.43], [-4.62, 4.9, 16.43], [-4.62, 0.0, 18.74], [-2.31, 1.63, 18.74], [-2.31, 3.26, 21.04], [-4.62, 4.9, 21.04], [-4.62, 0.0, 23.35], [-2.31, 1.63, 23.35], [-2.21, 3.29, 25.65], [-4.6, 4.81, 25.57], [-4.57, 0.13, 27.65], [-2.28, 1.65, 27.85], [-11.54, 3.73, 7.81], [-0.0, 5.04, 7.0], [-0.0, 6.46, 9.42], [-11.54, 1.58, 9.55], [-11.54, 3.26, 11.81], [0.0, 4.9, 11.81], [-13.85, 6.53, 14.12], [-11.54, 1.63, 14.12], [-11.54, 3.26, 16.43], [-13.85, 4.9, 16.43], [0.0, 0.0, 18.74], [-11.54, 1.63, 18.74], [-11.54, 3.26, 21.04], [0.0, 4.9, 21.04], [0.0, 0.0, 23.35], [-11.54, 1.63, 23.35], [-11.56, 3.19, 25.78], [-13.78, 4.93, 25.69], [-13.77, 0.15, 27.92], [-11.56, 1.83, 28.23], [-4.07, 5.24, 49.0], [-0.51, 4.69, 48.38], [-2.18, 1.39, 48.33], [-7.53, 2.65, 47.81], [-2.24, 5.81, 47.92], [-2.74, 3.82, 47.19], [-6.25, 0.86, 48.09], [-5.64, 5.36, 47.45], [-3.89, 2.02, 47.25], [-5.58, 3.2, 47.03], [-3.95, 6.48, 46.76], [-1.0, 2.53, 45.75], [-1.22, 6.13, 46.04], [-3.91, 2.11, 45.07], [-5.7, 5.27, 45.15], [-4.01, 6.49, 44.61], [-5.68, 3.2, 44.68], [-6.34, 1.22, 44.27], [-2.97, 4.64, 44.35], [-2.21, 2.7, 43.95], [-7.43, 5.93, 44.03], [-2.2, 0.56, 43.55], [-7.38, 3.83, 43.56], [-4.79, 0.0, 42.67], [-4.79, 3.27, 42.67], [-0.45, 5.96, 41.79], [-2.2, 2.7, 41.78], [-0.47, 3.85, 41.35], [-2.18, 0.58, 41.35], [-3.06, 5.21, 41.02], [-6.52, 1.95, 41.03], [-5.64, 0.05, 40.7], [-3.94, 3.31, 40.7], [-5.66, 4.46, 40.27], [-3.92, 1.2, 40.27], [-1.33, 3.9, 39.38], [-1.33, 0.64, 39.38], [-3.91, 3.33, 38.5], [-5.66, 0.07, 38.5], [-3.93, 1.22, 38.07], [-5.64, 4.48, 38.06], [-6.52, 2.59, 37.74], [-3.06, 5.84, 37.74], [-2.18, 3.94, 37.41], [-0.48, 0.68, 37.41], [-2.2, 1.83, 36.98], [-7.38, 5.1, 36.98], [-4.79, 1.27, 36.1], [-4.79, 4.54, 36.09], [-0.46, 0.73, 35.19], [-2.17, 3.98, 35.17], [-0.44, 5.14, 34.81], [-2.24, 1.85, 34.82], [-2.97, 6.46, 34.32], [-6.48, 3.25, 34.43], [-5.71, 1.31, 34.1], [-3.99, 4.6, 34.19], [-5.73, 5.75, 33.67], [-3.97, 2.47, 33.72], [-0.97, 5.22, 32.61], [-1.25, 2.11, 32.93], [-3.85, 4.71, 32.06], [-5.5, 1.27, 31.75], [-3.93, 2.59, 31.57], [-5.64, 5.66, 31.47], [-6.01, 3.62, 30.84], [-2.72, 0.75, 31.3], [-2.22, 5.27, 30.8], [-0.68, 1.9, 30.9], [-2.24, 3.23, 30.5], [-7.4, 6.21, 30.53], [-4.15, 5.64, 29.64], [-10.99, 5.24, 49.0], [-7.43, 4.69, 48.38], [-9.11, 1.39, 48.33], [-0.61, 2.65, 47.81], [-9.16, 5.81, 47.92], [-9.67, 3.82, 47.19], [-13.17, 0.86, 48.09], [-12.56, 5.36, 47.45], [-10.81, 2.02, 47.25], [-12.51, 3.2, 47.03], [-10.87, 6.48, 46.76], [-7.92, 2.53, 45.75], [-8.15, 6.13, 46.04], [-10.83, 2.11, 45.07], [-12.62, 5.27, 45.15], [-10.93, 6.49, 44.61], [-12.61, 3.2, 44.68], [-13.26, 1.22, 44.27], [-9.89, 4.64, 44.35], [-9.14, 2.7, 43.95], [-0.5, 5.93, 44.03], [-9.13, 0.56, 43.55], [-0.46, 3.83, 43.56], [-11.71, 0.0, 42.67], [-11.71, 3.27, 42.67], [-7.38, 5.96, 41.79], [-9.12, 2.7, 41.78], [-7.39, 3.85, 41.35], [-9.1, 0.58, 41.35], [-9.98, 5.21, 41.02], [-13.44, 1.95, 41.03], [-12.57, 0.05, 40.7], [-10.86, 3.31, 40.7], [-12.59, 4.46, 40.27], [-10.84, 1.2, 40.27], [-8.25, 3.9, 39.38], [-8.25, 0.64, 39.38], [-10.84, 3.33, 38.5], [-12.58, 0.07, 38.5], [-10.85, 1.22, 38.07], [-12.56, 4.48, 38.06], [-13.45, 2.59, 37.74], [-9.98, 5.84, 37.74], [-9.1, 3.94, 37.41], [-7.4, 0.68, 37.41], [-9.13, 1.83, 36.98], [-0.46, 5.1, 36.98], [-11.71, 1.27, 36.1], [-11.71, 4.54, 36.09], [-7.37, 0.69, 35.26], [-9.15, 3.92, 35.21], [-7.45, 5.12, 34.8], [-9.1, 1.81, 34.79], [-9.87, 6.39, 34.4], [-13.26, 3.32, 34.33], [-12.56, 1.34, 34.13], [-10.87, 4.52, 34.11], [-12.53, 5.78, 33.73], [-10.79, 2.39, 33.61], [-8.28, 4.82, 32.84], [-7.95, 1.61, 32.93], [-11.02, 4.53, 31.85], [-12.68, 1.3, 31.82], [-10.89, 2.4, 31.41], [-12.79, 5.64, 31.58], [-13.36, 3.72, 30.66], [-10.07, 0.46, 31.21], [-9.11, 5.08, 30.9], [-7.4, 1.8, 30.86], [-9.04, 3.0, 30.63], [-0.46, 6.34, 30.18], [-10.01, 5.2, 29.02]], "relaxed_positions_A": [[-6.93, 3.73, 7.81], [-9.23, 5.04, 7.0], [-9.23, 6.46, 9.42], [-6.93, 1.58, 9.55], [-6.92, 3.26, 11.81], [-9.23, 4.9, 11.81], [-9.23, 6.53, 14.12], [-6.92, 1.63, 14.12], [-6.92, 3.26, 16.43], [-9.23, 4.9, 16.43], [-9.23, 0.0, 18.74], [-6.92, 1.63, 18.74], [-6.92, 3.26, 21.04], [-9.23, 4.9, 21.04], [-9.23, 0.0, 23.35], [-6.92, 1.63, 23.35], [-6.94, 3.3, 25.64], [-9.27, 4.86, 25.6], [-9.36, 0.25, 27.62], [-6.92, 1.63, 27.92], [-2.31, 3.73, 7.81], [-4.62, 5.04, 7.0], [-4.62, 6.46, 9.42], [-2.31, 1.58, 9.55], [-2.31, 3.26, 11.81], [-4.62, 4.9, 11.81], [-4.62, 6.53, 14.12], [-2.31, 1.63, 14.12], [-2.31, 3.26, 16.43], [-4.62, 4.9, 16.43], [-4.62, 0.0, 18.74], [-2.31, 1.63, 18.74], [-2.31, 3.26, 21.04], [-4.62, 4.9, 21.04], [-4.62, 0.0, 23.35], [-2.31, 1.63, 23.35], [-2.21, 3.28, 25.63], [-4.58, 4.81, 25.59], [-4.57, 0.15, 27.63], [-2.25, 1.64, 27.86], [-11.54, 3.73, 7.81], [-0.0, 5.04, 7.0], [-0.0, 6.46, 9.42], [-11.54, 1.58, 9.55], [-11.54, 3.26, 11.81], [0.0, 4.9, 11.81], [-13.85, 6.53, 14.12], [-11.54, 1.63, 14.12], [-11.54, 3.26, 16.43], [-13.85, 4.9, 16.43], [0.0, 0.0, 18.74], [-11.54, 1.63, 18.74], [-11.54, 3.26, 21.04], [0.0, 4.9, 21.04], [0.0, 0.0, 23.35], [-11.54, 1.63, 23.35], [-11.55, 3.19, 25.75], [-13.77, 4.91, 25.7], [-13.75, 0.12, 27.89], [-11.57, 1.85, 28.27], [-4.08, 5.24, 48.97], [-0.52, 4.69, 48.35], [-2.19, 1.39, 48.3], [-7.54, 2.65, 47.78], [-2.25, 5.8, 47.89], [-2.75, 3.82, 47.16], [-6.26, 0.85, 48.06], [-5.64, 5.36, 47.42], [-3.89, 2.02, 47.21], [-5.59, 3.2, 47.0], [-3.96, 6.47, 46.73], [-1.01, 2.53, 45.72], [-1.23, 6.13, 46.01], [-3.92, 2.1, 45.04], [-5.7, 5.27, 45.12], [-4.01, 6.49, 44.58], [-5.69, 3.2, 44.65], [-6.34, 1.22, 44.24], [-2.98, 4.64, 44.32], [-2.22, 2.7, 43.92], [-7.43, 5.93, 44.0], [-2.21, 0.56, 43.52], [-7.39, 3.83, 43.53], [-4.79, 0.0, 42.64], [-4.8, 3.27, 42.64], [-0.46, 5.96, 41.76], [-2.2, 2.7, 41.75], [-0.48, 3.85, 41.32], [-2.18, 0.58, 41.32], [-3.07, 5.21, 40.99], [-6.53, 1.95, 41.0], [-5.65, 0.05, 40.67], [-3.95, 3.31, 40.67], [-5.67, 4.46, 40.23], [-3.93, 1.2, 40.24], [-1.33, 3.9, 39.35], [-1.34, 0.64, 39.35], [-3.92, 3.33, 38.47], [-5.67, 0.07, 38.46], [-3.94, 1.22, 38.03], [-5.65, 4.48, 38.03], [-6.53, 2.58, 37.7], [-3.07, 5.84, 37.71], [-2.19, 3.94, 37.38], [-0.48, 0.68, 37.38], [-2.21, 1.83, 36.95], [-7.39, 5.1, 36.95], [-4.79, 1.27, 36.06], [-4.8, 4.54, 36.06], [-0.46, 0.73, 35.18], [-2.18, 3.97, 35.16], [-0.46, 5.14, 34.77], [-2.23, 1.84, 34.77], [-2.97, 6.44, 34.35], [-6.48, 3.25, 34.48], [-5.73, 1.32, 34.05], [-4.0, 4.59, 34.16], [-5.75, 5.74, 33.65], [-3.97, 2.46, 33.69], [-1.0, 5.2, 32.61], [-1.19, 2.1, 32.92], [-3.86, 4.7, 32.05], [-5.51, 1.26, 31.74], [-3.95, 2.59, 31.52], [-5.63, 5.66, 31.43], [-6.02, 3.61, 30.84], [-2.72, 0.75, 31.35], [-2.24, 5.28, 30.78], [-0.7, 1.88, 30.85], [-2.25, 3.23, 30.51], [-7.42, 6.19, 30.55], [-4.17, 5.66, 29.66], [-11.0, 5.24, 48.97], [-7.44, 4.69, 48.35], [-9.11, 1.39, 48.3], [-0.61, 2.65, 47.78], [-9.17, 5.8, 47.89], [-9.67, 3.82, 47.16], [-13.18, 0.85, 48.06], [-12.57, 5.36, 47.42], [-10.82, 2.02, 47.21], [-12.51, 3.2, 47.0], [-10.88, 6.47, 46.73], [-7.93, 2.53, 45.72], [-8.15, 6.13, 46.01], [-10.84, 2.1, 45.04], [-12.63, 5.27, 45.12], [-10.94, 6.49, 44.58], [-12.61, 3.2, 44.65], [-13.27, 1.22, 44.24], [-9.9, 4.64, 44.32], [-9.14, 2.7, 43.92], [-0.51, 5.93, 44.0], [-9.13, 0.56, 43.52], [-0.46, 3.83, 43.53], [-11.72, 0.0, 42.64], [-11.72, 3.27, 42.64], [-7.38, 5.96, 41.76], [-9.13, 2.7, 41.75], [-7.4, 3.85, 41.32], [-9.11, 0.58, 41.32], [-9.99, 5.21, 40.99], [-13.45, 1.95, 41.0], [-12.57, 0.05, 40.67], [-10.87, 3.31, 40.67], [-12.59, 4.46, 40.23], [-10.85, 1.2, 40.24], [-8.26, 3.9, 39.35], [-8.26, 0.64, 39.35], [-10.84, 3.33, 38.47], [-12.59, 0.07, 38.46], [-10.86, 1.22, 38.03], [-12.57, 4.48, 38.03], [-13.45, 2.58, 37.7], [-9.99, 5.84, 37.71], [-9.11, 3.94, 37.38], [-7.41, 0.68, 37.38], [-9.13, 1.83, 36.95], [-0.46, 5.1, 36.95], [-11.72, 1.27, 36.06], [-11.72, 4.54, 36.06], [-7.38, 0.7, 35.24], [-9.16, 3.91, 35.21], [-7.47, 5.13, 34.76], [-9.11, 1.82, 34.74], [-9.87, 6.38, 34.42], [-13.27, 3.31, 34.39], [-12.57, 1.34, 34.07], [-10.87, 4.51, 34.06], [-12.54, 5.77, 33.72], [-10.8, 2.39, 33.57], [-8.34, 4.79, 32.85], [-7.9, 1.67, 32.92], [-11.04, 4.52, 31.83], [-12.69, 1.28, 31.81], [-10.93, 2.4, 31.33], [-12.8, 5.63, 31.56], [-13.36, 3.69, 30.68], [-10.01, 0.47, 31.32], [-9.13, 5.08, 30.89], [-7.42, 1.78, 30.81], [-9.05, 3.0, 30.63], [-0.47, 6.31, 30.17], [-10.08, 5.27, 29.06]], "largest_force_eV_per_A": 0.04}, "notes_on_the_results": {"warnings": ["InOF's bare levels, and so the dipole, are those of its partly filled plane, and may be far from a real surface's. So may the line-up, where the crystals hardly bond.", "The joined cell has rearranged, moving an atom of F in InOF by 1.8 Å, and another search could end elsewhere."]}, "run_times": ["structure search with the learned potential PET-MAD and D3 (204 atoms): 595 s on 16 vCPUs (Intel Xeon).", "r²SCAN+rVV10 potentials and edges of a bulk crystal in our DFT code, 2 runs (2 to 12 atoms): 4 to 18 s each on 16 vCPUs (AMD EPYC).", "HSE06 band edges of a bulk crystal in our DFT code, 2 runs (2 to 12 atoms): 9 to 10 s each on 16 vCPUs (AMD EPYC).", "r²SCAN+rVV10 relaxation of a slab in our DFT code, 3 runs (60 to 204 atoms): 41 to 1,650 s each on 16 vCPUs (AMD EPYC).", "r²SCAN+rVV10 single point of a slab in our DFT code, 3 runs (60 to 204 atoms): 94 to 429 s each on 16 vCPUs (AMD EPYC, Intel Xeon)."]}